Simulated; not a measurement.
{"material": "Pbam PbZrO₃(011) on P6₃/mmc MoTe₂(0001)", "family": "junctions of semiconductors and insulators", "design": {"substrate": "MoTe2", "film": "PbZrO3", "fit": 1}, "method": "One abrupt interface between two stoichiometric slabs in vacuum, at 0 K, with the film strained to the substrate. Indices are on the axes of each space group's standard setting. Each crystal was relaxed beforehand in r²SCAN+rVV10 in VASP. The learned potential PET-MAD ranked its faces and endings, and with D3 chose the arrangement, and but for magnetic metals and some other magnets set the film's thinning and inner displacements and each slab's far face, which DFT holds as they are. r²SCAN+rVV10 in our DFT code (PAW, 480 eV, dipole correction) relaxed up to 6 Å on each side of the interface, and the same atoms of each slab alone, for up to three pairs of endings. The values are those of the pair with the highest work of separation less the cost of its two cuts, which is the potential's less what the bare slabs gain in DFT. Band edges are those of the unstrained bulk crystals in HSE06, plus any spin–orbit shift from r²SCAN in VASP, lined up by the atoms' potentials in each slab's middle, and followed to the interface along any field there.", "check_against_measurements": {"summary": "The valence offsets were compared with published measurements on 103 pairs, whatever face was measured, and the conduction offsets on 40, many of them derived from measured gaps. They were 0.91 and 0.93 eV off (root mean square). Half of the valence offsets were within 0.38 eV, but 19 missed by over 1 eV, and the worst by 3.9 eV. Sorted afterwards, those with a face that is said to be made neutral by a partly filled plane, or with a warning of a field, did no better than predicting no change, and those with a gap of over 6 eV were about 1.2 eV off. The work and the dipole are unchecked. About a fifth of the library was added after this comparison: most of its magnets, ordered alloys and semimetals, every crystal of over 24 atoms, and those with Pr, Nd or a noble gas.", "properties": {"valence offset": {"bar": "missed, with a mean error in a change of 0.92 eV, against a bar of 0.35 and 1.76 for predicting no change", "least_change_taken_as_resolved": "0.95 eV"}, "conduction offset": {"bar": "missed, with a mean error in a change of 0.70 eV, against a bar of 0.35 and 1.42 for predicting no change", "least_change_taken_as_resolved": "0.95 eV"}}}, "warnings": ["Only those faces of PbZrO₃ that have small cells were tried, so it may have one of lower energy.", "Nothing tests how far the two crystals would react in time, or whether this interface could be grown. Other faces, endings or oxygen contents can give very different values."], "caution": "Some of these results are doubtful; see the notes after them.", "substrate": {"formula": "MoTe2", "space_group": "P6_3/mmc", "lattice_lengths_A": [3.546, 3.546, 14.239], "face": "(0001)", "cells_in_the_ending": 1, "outer_planes_before_relaxing": "Te, Mo at 1.8 Å", "on_the_relaxed_bare_face": "each element's outermost atom lies at a depth of 0.0 Å for Te and 1.8 Å for Mo", "hse06_gap_eV": 1.21, "r2scan_rvv10_gap_without_spin_orbit_coupling_eV": 0.9, "spin_orbit_coupling_included": true, "bare_ionisation_energy_eV": 5.14, "bare_electron_affinity_eV": 3.93}, "film": {"formula": "PbZrO3", "space_group": "Pbam", "lattice_lengths_A": [5.88, 11.804, 8.193], "face": "(011)", "cells_in_the_ending": 1, "outer_planes_before_relaxing": "O, O at 0.4 Å, Pb₂Zr₂O at 1.1 Å, O at 1.4 Å (the cut goes through a plane of O₂, and leaves it partly filled, with O)", "on_the_relaxed_bare_face": "each element's outermost atom lies at a depth of 0.0 Å for O, 0.8 Å for Pb and 1.5 Å for Zr", "note": "The lattice lengths are the unstrained crystal's, and the bare levels the strained film's.", "hse06_gap_eV": 3.53, "r2scan_rvv10_gap_without_spin_orbit_coupling_eV": 3.12, "spin_orbit_coupling_included": true, "bare_ionisation_energy_eV": 6.76, "bare_electron_affinity_eV": 3.23}, "fit": "1 cell of PbZrO₃(011) on 8 of MoTe₂(0001), with [100] along [1-100], in 87.1 Å² and 216 atoms; the film is strained by +4.4% and −1.3% in the plane and −0.6% along its normal", "values": {"valence_offset_eV": -1.58, "conduction_offset_eV": 0.75, "work_of_separation_J_per_m2": 0.31, "shortest_distance_across_A": 2.91, "interface_dipole_eV": 0.05, "alignment": "straddling (type I), with the lower conduction edge in MoTe₂ and the higher valence edge in MoTe₂"}, "standard_errors": {}, "definitions": {"valence_offset_eV": "The film's valence edge less the substrate's.", "conduction_offset_eV": "The film's conduction edge less the substrate's.", "work_of_separation_J_per_m2": "The energy to part the interface into two relaxed slabs, with the film still strained.", "shortest_distance_across_A": "The shortest distance between an atom of the substrate and one of the film.", "interface_dipole_eV": "How far joining raises the film's levels against the substrate's, from where a common vacuum level puts them."}, "search": ["the learned potential PET-MAD, with D3's dispersion, relaxed 32 placings, and has a work of separation of 0.33 J/m² for this one", "MoTe₂ ends, before relaxing and in one cell of its face, in Te, Mo at 1.8 Å", "PbZrO₃ ends, before relaxing and in one cell of its face, in O, O at 0.4 Å, Pb₂Zr₂O at 1.1 Å, O at 1.4 Å (the cut goes through a plane of O₂, and leaves it partly filled, with O)"], "other_endings": [], "bonding": "shortest distance across 2.91 Å (O–Te, the film's atom first); contacts within 1.17 times their covalent radii and 0.7 Å of both atoms' shortest: none", "structure": {"cell_A": [[0.0, 6.142, 0.0], [-14.183, 0.0, 0.0], [0.0, 0.0, 61.44]], "symbols": "Te Mo Te Te Mo Te Te Mo Te Te Mo Te Te Mo Te Te Mo Te Te Mo Te Te Mo Te Te Mo Te Te Mo Te Te Mo Te Te Mo Te Te Mo Te Te Mo Te Te Mo Te Te Mo Te Te Mo Te Te Mo Te Te Mo Te Te Mo Te Te Mo Te Te Mo Te Te Mo Te Te Mo Te Te Mo Te Te Mo Te Te Mo Te Te Mo Te Te Mo Te Te Mo Te Te Mo Te Te Mo Te O O O Pb Zr Zr Pb O O O O O O Pb Zr Zr Pb O O O O O O Pb Zr Zr Pb O O O O O O Pb Zr Zr Pb O O O O O O Pb Zr Zr Pb O O O O O O Pb Zr Zr Pb O O O O O O Pb Zr Zr Pb O O O O O O Pb Zr Zr Pb O O O O O O Pb Zr Zr Pb O O O O O O Pb Zr Zr Pb O O O O O O Pb Zr Zr Pb O O O O O O Pb Zr Zr Pb O O O", "substrate_atoms": 96, "positions_from_the_learned_potential_A": [[-8.87, 1.02, 6.71], [-10.64, 2.05, 8.5], [-8.87, 1.02, 10.29], [-10.64, 2.05, 13.77], [-8.86, 1.02, 15.56], [-10.64, 2.05, 17.36], [-8.86, 1.02, 20.89], [-10.64, 2.05, 22.68], [-8.86, 1.02, 24.48], [-10.6, 2.05, 27.97], [-8.84, 1.02, 29.78], [-10.63, 2.05, 31.57], [-10.64, 4.09, 6.71], [-12.42, 5.12, 8.5], [-10.64, 4.09, 10.29], [-12.41, 5.12, 13.77], [-10.64, 4.09, 15.56], [-12.41, 5.12, 17.36], [-10.64, 4.09, 20.89], [-12.41, 5.12, 22.68], [-10.64, 4.09, 24.48], [-12.37, 5.13, 27.95], [-10.61, 4.09, 29.76], [-12.4, 5.11, 31.52], [-5.32, 1.02, 6.71], [-7.1, 2.05, 8.5], [-5.32, 1.02, 10.29], [-7.09, 2.05, 13.77], [-5.32, 1.02, 15.56], [-7.09, 2.05, 17.36], [-5.32, 1.02, 20.89], [-7.09, 2.05, 22.68], [-5.32, 1.02, 24.48], [-7.08, 2.05, 27.98], [-5.29, 1.03, 29.77], [-7.06, 2.04, 31.58], [-7.1, 4.09, 6.71], [-8.87, 5.12, 8.5], [-7.1, 4.09, 10.29], [-8.86, 5.12, 13.77], [-7.09, 4.09, 15.56], [-8.86, 5.12, 17.36], [-7.09, 4.09, 20.89], [-8.86, 5.12, 22.68], [-7.09, 4.09, 24.48], [-8.83, 5.13, 27.98], [-7.08, 4.08, 29.78], [-8.85, 5.11, 31.57], [-1.78, 1.02, 6.71], [-3.55, 2.05, 8.5], [-1.78, 1.02, 10.29], [-3.55, 2.05, 13.77], [-1.77, 1.02, 15.56], [-3.55, 2.05, 17.36], [-1.77, 1.02, 20.89], [-3.55, 2.05, 22.68], [-1.77, 1.02, 24.48], [-3.53, 2.04, 27.94], [-1.76, 1.03, 29.74], [-3.51, 2.05, 31.55], [-3.55, 4.09, 6.71], [-5.33, 5.12, 8.5], [-3.55, 4.09, 10.29], [-5.32, 5.12, 13.77], [-3.55, 4.09, 15.56], [-5.32, 5.12, 17.36], [-3.55, 4.09, 20.89], [-5.32, 5.12, 22.68], [-3.55, 4.09, 24.48], [-5.31, 5.12, 27.98], [-3.51, 4.08, 29.73], [-5.27, 5.1, 31.5], [-12.42, 1.02, 6.71], [-0.01, 2.05, 8.5], [-12.42, 1.02, 10.29], [-14.18, 2.05, 13.77], [-12.41, 1.02, 15.56], [-14.18, 2.05, 17.36], [-12.41, 1.02, 20.89], [-14.18, 2.05, 22.68], [-12.41, 1.02, 24.48], [-14.16, 2.06, 27.95], [-12.38, 1.03, 29.75], [-14.17, 2.09, 31.51], [-0.0, 4.09, 6.71], [-1.78, 5.12, 8.5], [-0.01, 4.09, 10.29], [-1.77, 5.12, 13.77], [0.0, 4.09, 15.56], [-1.77, 5.12, 17.36], [0.0, 4.09, 20.89], [-1.77, 5.12, 22.68], [0.0, 4.09, 24.48], [-1.75, 5.13, 27.93], [-14.16, 4.12, 29.72], [-1.75, 5.12, 31.53], [-6.75, 2.57, 54.73], [-14.11, 3.63, 54.4], [-2.03, 5.92, 53.32], [-8.84, 2.47, 53.96], [-12.72, 3.12, 53.16], [-5.72, 2.99, 53.17], [-2.02, 3.77, 53.86], [-8.95, 0.42, 53.11], [-11.69, 1.43, 53.06], [-11.56, 4.6, 52.65], [-4.61, 1.53, 52.47], [-4.81, 4.72, 52.73], [-7.37, 3.15, 52.05], [-0.2, 0.19, 51.85], [-10.6, 0.08, 51.93], [-3.48, 6.11, 51.9], [-7.26, 5.91, 51.66], [-13.95, 2.64, 51.65], [-2.37, 4.21, 51.23], [-2.02, 1.14, 50.85], [-9.68, 1.77, 50.73], [-9.26, 4.92, 50.74], [-11.95, 0.31, 50.26], [-4.56, 3.49, 50.0], [-8.21, 3.02, 50.11], [-1.11, 3.08, 50.13], [-11.68, 2.67, 49.96], [-4.39, 5.85, 49.95], [-6.81, 4.53, 49.47], [-6.97, 1.46, 49.49], [-0.06, 4.64, 49.27], [-0.1, 1.56, 48.93], [-2.57, 2.88, 48.65], [-9.46, 5.75, 48.5], [-5.86, 0.06, 48.48], [-12.95, 6.04, 48.47], [-2.28, 0.37, 48.47], [-9.14, 3.35, 48.29], [-11.7, 1.69, 47.87], [-11.51, 4.76, 47.74], [-4.87, 4.4, 47.49], [-4.69, 1.33, 47.37], [-7.25, 5.81, 46.96], [-14.09, 2.65, 46.77], [-3.42, 3.13, 46.77], [-10.52, 2.96, 46.76], [-6.91, 3.41, 46.74], [-13.81, 0.15, 46.59], [-2.06, 1.51, 46.23], [-2.17, 4.58, 46.06], [-9.44, 1.51, 45.81], [-9.54, 4.58, 45.66], [-11.99, 3.24, 45.31], [-4.65, 0.33, 45.16], [-1.07, 6.04, 45.13], [-8.17, 0.06, 45.13], [-11.71, 5.71, 45.11], [-4.35, 2.72, 44.94], [-6.92, 4.4, 44.52], [-6.74, 1.32, 44.38], [-0.08, 1.7, 44.17], [-14.08, 4.76, 44.03], [-2.45, 0.3, 43.61], [-9.27, 3.45, 43.44], [-12.82, 2.96, 43.42], [-5.73, 3.13, 43.42], [-2.15, 2.7, 43.39], [-9.01, 5.92, 43.24], [-11.46, 4.58, 42.88], [-11.56, 1.5, 42.74], [-4.64, 4.58, 42.48], [-4.75, 1.51, 42.32], [-7.18, 2.88, 41.96], [-14.07, 5.75, 41.81], [-10.47, 0.06, 41.79], [-3.38, 6.04, 41.78], [-6.89, 0.37, 41.78], [-13.75, 3.35, 41.59], [-2.13, 1.69, 41.18], [-1.94, 4.76, 41.05], [-9.48, 4.4, 40.8], [-9.3, 1.33, 40.68], [-11.86, 5.81, 40.27], [-4.52, 2.65, 40.08], [-8.03, 3.13, 40.08], [-0.95, 2.96, 40.07], [-11.52, 3.41, 40.05], [-4.21, 0.13, 39.9], [-6.7, 1.47, 39.6], [-6.75, 4.52, 39.27], [-14.01, 1.57, 39.07], [-14.17, 4.62, 39.09], [-2.39, 3.29, 38.56], [-9.32, 0.36, 38.58], [-5.69, 6.08, 38.42], [-12.79, 0.01, 38.46], [-2.25, 5.65, 38.56], [-9.05, 2.71, 38.29], [-11.72, 4.25, 37.79], [-11.32, 1.22, 37.75], [-4.76, 1.85, 37.67], [-4.44, 4.91, 37.36], [-7.03, 0.36, 36.89], [-13.71, 3.25, 36.9], [-3.31, 3.03, 36.62], [-10.37, 2.98, 36.62], [-6.58, 2.86, 36.72], [-13.69, 5.99, 36.56], [-2.02, 4.43, 35.76], [-2.21, 1.49, 35.95], [-9.43, 4.6, 35.87], [-9.3, 1.63, 35.45], [-12.02, 2.64, 35.43], [-4.75, 5.47, 34.77], [-1.08, 6.14, 35.34], [-8.26, 6.08, 35.37], [-12.01, 0.51, 34.78], [-4.78, 3.28, 35.22], [-6.85, 5.6, 34.14], [-14.09, 0.35, 33.85]], "relaxed_positions_A": [[-8.87, 1.02, 6.71], [-10.64, 2.05, 8.5], [-8.87, 1.02, 10.29], [-10.64, 2.05, 13.77], [-8.86, 1.02, 15.56], [-10.64, 2.05, 17.36], [-8.86, 1.02, 20.89], [-10.64, 2.05, 22.68], [-8.86, 1.02, 24.48], [-10.61, 2.05, 27.99], [-8.85, 1.03, 29.81], [-10.64, 2.06, 31.58], [-10.64, 4.09, 6.71], [-12.42, 5.12, 8.5], [-10.64, 4.09, 10.29], [-12.41, 5.12, 13.77], [-10.64, 4.09, 15.56], [-12.41, 5.12, 17.36], [-10.64, 4.09, 20.89], [-12.41, 5.12, 22.68], [-10.64, 4.09, 24.48], [-12.39, 5.14, 27.96], [-10.62, 4.1, 29.77], [-12.41, 5.12, 31.53], [-5.32, 1.02, 6.71], [-7.1, 2.05, 8.5], [-5.32, 1.02, 10.29], [-7.09, 2.05, 13.77], [-5.32, 1.02, 15.56], [-7.09, 2.05, 17.36], [-5.32, 1.02, 20.89], [-7.09, 2.05, 22.68], [-5.32, 1.02, 24.48], [-7.09, 2.06, 28.0], [-5.31, 1.06, 29.79], [-7.08, 2.05, 31.62], [-7.1, 4.09, 6.71], [-8.87, 5.12, 8.5], [-7.1, 4.09, 10.29], [-8.86, 5.12, 13.77], [-7.09, 4.09, 15.56], [-8.86, 5.12, 17.36], [-7.09, 4.09, 20.89], [-8.86, 5.12, 22.68], [-7.09, 4.09, 24.48], [-8.85, 5.13, 28.0], [-7.11, 4.09, 29.81], [-8.88, 5.12, 31.6], [-1.78, 1.02, 6.71], [-3.55, 2.05, 8.5], [-1.78, 1.02, 10.29], [-3.55, 2.05, 13.77], [-1.77, 1.02, 15.56], [-3.55, 2.05, 17.36], [-1.77, 1.02, 20.89], [-3.55, 2.05, 22.68], [-1.77, 1.02, 24.48], [-3.54, 2.04, 27.96], [-1.77, 1.04, 29.76], [-3.51, 2.06, 31.58], [-3.55, 4.09, 6.71], [-5.33, 5.12, 8.5], [-3.55, 4.09, 10.29], [-5.32, 5.12, 13.77], [-3.55, 4.09, 15.56], [-5.32, 5.12, 17.36], [-3.55, 4.09, 20.89], [-5.32, 5.12, 22.68], [-3.55, 4.09, 24.48], [-5.33, 5.13, 28.01], [-3.5, 4.08, 29.74], [-5.27, 5.1, 31.51], [-12.42, 1.02, 6.71], [-0.01, 2.05, 8.5], [-12.42, 1.02, 10.29], [-14.18, 2.05, 13.77], [-12.41, 1.02, 15.56], [-14.18, 2.05, 17.36], [-12.41, 1.02, 20.89], [-14.18, 2.05, 22.68], [-12.41, 1.02, 24.48], [-14.17, 2.06, 27.97], [-12.41, 1.04, 29.77], [-14.18, 2.1, 31.54], [-0.0, 4.09, 6.71], [-1.78, 5.12, 8.5], [-0.01, 4.09, 10.29], [-1.77, 5.12, 13.77], [0.0, 4.09, 15.56], [-1.77, 5.12, 17.36], [0.0, 4.09, 20.89], [-1.77, 5.12, 22.68], [0.0, 4.09, 24.48], [-1.77, 5.14, 27.94], [-14.18, 4.13, 29.74], [-1.77, 5.13, 31.55], [-6.77, 2.56, 54.72], [-14.13, 3.62, 54.4], [-2.05, 5.91, 53.31], [-8.86, 2.46, 53.95], [-12.74, 3.11, 53.15], [-5.74, 2.98, 53.16], [-2.04, 3.76, 53.85], [-8.97, 0.41, 53.1], [-11.71, 1.42, 53.05], [-11.58, 4.59, 52.64], [-4.63, 1.52, 52.46], [-4.83, 4.71, 52.72], [-7.39, 3.14, 52.04], [-0.21, 0.18, 51.84], [-10.62, 0.07, 51.92], [-3.5, 6.1, 51.89], [-7.28, 5.9, 51.65], [-13.97, 2.63, 51.65], [-2.38, 4.2, 51.23], [-2.04, 1.13, 50.84], [-9.7, 1.76, 50.72], [-9.28, 4.91, 50.73], [-11.97, 0.31, 50.25], [-4.58, 3.48, 49.99], [-8.23, 3.01, 50.1], [-1.13, 3.07, 50.12], [-11.7, 2.66, 49.95], [-4.41, 5.84, 49.95], [-6.83, 4.52, 49.46], [-6.99, 1.45, 49.48], [-0.08, 4.63, 49.27], [-0.12, 1.55, 48.92], [-2.59, 2.87, 48.64], [-9.48, 5.74, 48.49], [-5.88, 0.05, 48.47], [-12.97, 6.03, 48.46], [-2.3, 0.36, 48.46], [-9.16, 3.34, 48.28], [-11.72, 1.68, 47.86], [-11.53, 4.75, 47.73], [-4.88, 4.39, 47.49], [-4.71, 1.33, 47.36], [-7.27, 5.8, 46.95], [-14.11, 2.64, 46.76], [-3.44, 3.12, 46.76], [-10.54, 2.95, 46.75], [-6.93, 3.4, 46.73], [-13.83, 0.14, 46.58], [-2.08, 1.5, 46.22], [-2.18, 4.57, 46.06], [-9.46, 1.5, 45.8], [-9.56, 4.57, 45.65], [-12.0, 3.23, 45.3], [-4.67, 0.32, 45.16], [-1.09, 6.03, 45.12], [-8.19, 0.05, 45.12], [-11.73, 5.7, 45.1], [-4.37, 2.72, 44.93], [-6.94, 4.39, 44.51], [-6.76, 1.32, 44.37], [-0.1, 1.69, 44.16], [-14.1, 4.75, 44.02], [-2.47, 0.29, 43.6], [-9.29, 3.44, 43.43], [-12.84, 2.95, 43.41], [-5.75, 3.12, 43.41], [-2.17, 2.69, 43.38], [-9.03, 5.91, 43.23], [-11.48, 4.57, 42.87], [-11.58, 1.5, 42.73], [-4.66, 4.58, 42.47], [-4.77, 1.5, 42.32], [-7.2, 2.87, 41.95], [-14.09, 5.74, 41.8], [-10.49, 0.05, 41.78], [-3.4, 6.03, 41.77], [-6.91, 0.36, 41.77], [-13.77, 3.34, 41.59], [-2.15, 1.68, 41.17], [-1.96, 4.75, 41.04], [-9.5, 4.39, 40.8], [-9.32, 1.33, 40.67], [-11.88, 5.8, 40.26], [-4.54, 2.64, 40.07], [-8.05, 3.12, 40.07], [-0.96, 2.95, 40.06], [-11.54, 3.4, 40.04], [-4.23, 0.13, 39.89], [-6.71, 1.46, 39.6], [-6.76, 4.5, 39.27], [-14.02, 1.58, 39.04], [-14.18, 4.62, 39.07], [-2.42, 3.29, 38.57], [-9.32, 0.35, 38.56], [-5.7, 6.07, 38.41], [-12.8, -0.0, 38.45], [-2.27, 5.64, 38.52], [-9.06, 2.7, 38.28], [-11.73, 4.25, 37.8], [-11.33, 1.22, 37.76], [-4.77, 1.84, 37.66], [-4.45, 4.9, 37.35], [-7.05, 0.37, 36.88], [-13.74, 3.24, 36.9], [-3.32, 3.0, 36.62], [-10.39, 2.98, 36.61], [-6.6, 2.85, 36.7], [-13.69, 5.99, 36.54], [-1.99, 4.43, 35.83], [-2.17, 1.49, 35.99], [-9.43, 4.6, 35.9], [-9.28, 1.64, 35.48], [-12.03, 2.62, 35.44], [-4.71, 5.47, 34.77], [-1.08, 6.13, 35.33], [-8.27, 6.07, 35.35], [-12.01, 0.48, 34.79], [-4.76, 3.27, 35.22], [-6.83, 5.57, 34.18], [-14.09, 0.33, 33.85]], "largest_force_eV_per_A": 0.01}, "notes_on_the_results": {"warnings": ["PbZrO₃'s bare levels, and so the dipole, are those of its partly filled plane, and may be far from a real surface's. So may the line-up, where the crystals hardly bond."]}, "run_times": ["structure search with the learned potential PET-MAD and D3 (216 atoms): 582 s on 16 vCPUs (AMD EPYC).", "r²SCAN+rVV10 potentials and edges of a bulk crystal in our DFT code, 2 runs (6 to 40 atoms): 4 to 16 s each on 16 vCPUs (AMD EPYC, Intel Xeon).", "HSE06 band edges of a bulk crystal in our DFT code (6 atoms): 31 s on 16 vCPUs (Intel Xeon).", "HSE06 band edges of a bulk crystal in our DFT code (40 atoms): 50 s on 60 vCPUs (AMD EPYC).", "r²SCAN+rVV10 relaxation of a slab in our DFT code, 3 runs (96 to 216 atoms): 103 to 3,019 s each on 16 vCPUs (AMD EPYC).", "r²SCAN+rVV10 single point of a slab in our DFT code, 3 runs (96 to 216 atoms): 69 to 675 s each on 16 vCPUs (AMD EPYC, Intel Xeon)."]}